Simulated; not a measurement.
{"formula": "Rh2O2F3", "space_group": "C2/c", "property": "magnetic ground state among collinear orders", "method": {"name": "r²SCAN", "program": "dft", "known_error": "On oxides and halides that come out as metals without a U in our tests, it told rightly whether a magnet has a net moment or is an antiferromagnet in 25 of 44, and gave moments to 32 of 38 that have no magnetic order. Its competing phases and elements may have used one too. Put on one zero, their energies agreed within 0.13 meV per atom in nine of ten, but about one magnetic run in fifty ended in another state."}, "notes": ["The moments are spins alone, and a site's is that within a sphere whose radius is about 0.4 of its atom's shortest bond.", "Without a U, r²SCAN can turn an insulating oxide or halide with moments into a metal.", "r²SCAN can give a metal moments that are too large, or that the real one lacks, and can choose the wrong order."], "caution": "Some of these results are doubtful; see the notes after them.", "structure": {"cell": {"a": 12.363, "b": 4.679, "c": 5.409, "beta": 100.94}, "sites": [["Rh", "8f", 0.1516, 0.2404, 0.2911], ["O", "8f", 0.2018, 0.092, 0.632], ["F", "4e", 0, 0.0676, 0.25], ["F", "8f", 0.0978, 0.4167, 0.951]], "relaxed_in": "r²SCAN", "starting_structure": "a guess, made by putting other elements into another crystal's structure, and relaxing or resizing it with learned potentials"}, "values": {"magnetic_order": "antiferromagnetic", "kind_of_order_is_decided_in_this_method": false, "net_moment_μB_per_formula_unit": 0.0, "site_moments_μB": {"Rh": [0.25, -0.25], "O": [0.15, -0.15]}, "list_of_orders": [{"order": "the ground state's order (spins opposed in none of the Rh–Rh pairs at 3.64 Å and all at 3.69 Å)", "energy_meV_per_magnetic_atom": -0.2}, {"order": "parallel spins", "energy_meV_per_magnetic_atom": 0}, {"order": "spins opposed in all of the Rh–Rh pairs at 3.64 Å (0.2 μB on only half of the Rh)", "energy_meV_per_magnetic_atom": 8.0}, {"order": "no moments", "energy_meV_per_magnetic_atom": 23}]}, "ground_state": {"method": "r²SCAN", "program": "dft", "energy_above_hull_meV_per_atom": 0}, "notes_on_the_results": {"notes": ["By their coarse meshes of k-points, the list's energies can be several meV off.", "The magnetic order is undecided, since the lowest states are too close to rank with confidence. One of them has a net moment of 1.0 μB per formula unit, and the values are for another. Spins are parallel out to 3.64 Å, and opposed in all of the Rh–Rh pairs at 3.69 Å and in none at 4.33 Å. The spins form (100) layers 2.4 to 3.7 Å apart, two up and two down.", "This is the lowest state found from 11 collinear starts. The list's distances and energies, per Rh, are from rougher runs with fewer k-points, on the structure relaxed from parallel spins. With the full k-points, and relaxed only where that promised a gain, this state lies 0.3 meV per Rh below parallel spins. Relaxing this order promised next to no gain, so its structure is the one to which the parallel start relaxed."]}}